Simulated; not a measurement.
{"property": "local vibrational modes of a defect", "host": "hafnon, HfSiO₄", "formula": "HfSiO4", "defect": "a vacancy of O paired with an interstitial H", "symbol": "v_O–H_i", "charge": "-2", "space_group_of_the_host": "I4_1/amd", "series": ["Local modes of an interstitial H paired with another defect, in hafnon, HfSiO₄", "Local modes of v_O–H_i in hafnon, HfSiO₄, by charge", "Local modes of v_O–H_i(-2) across hosts"], "method": "Every value is calculated by DFT, and not measured, in the plane-wave PAW program VASP 6.6.1, and is in the meta-GGA r²SCAN unless it's under another method's name. The cell has 180 sites, on the lattice of r²SCAN in our DFT code, with one mean-value k-point, a cutoff of 500 eV and the PAW files H_GW, Hf_sv_GW, O_GW_new and Si. Its charge has a uniform background, and its forces no correction for that. Each run began with a rough one in PBEsol, from neutral atoms, whose mismatch in charge can set off a BRMIX warning there. The form and spin that it starts from were the lowest at this charge in HSE06, in a search of many sites, shapes and spins in our DFT code, on an earlier build, in which this charge is stable for some Fermi levels. That leaves out states whose carrier spreads into the host's bands. Such a search misses a lower form in about 4% of cases. r²SCAN relaxed that start, and moved the light atom (H#1) by ±0.02 Å along three axes. The other force constants began as the perfect supercell's in r²SCAN, with guessed springs for new bonds. Those that a local mode needs were then calculated, by further moves along it, until at least 95% of it lay along calculated moves. That analysis is by our own code. To compare methods, r²SCAN, the screened hybrid HSE06 and the GGAs PBEsol and RPBE were each set to relax the defect in a cell of 96 sites with one k-point, and to move it there along the highest of those modes, up to three (only the highest of a degenerate set), allowing for a small change in their shape. All keep that one lattice. Each method's own would change its values. There is no dispersion term, spin–orbit coupling, temperature or zero-point expansion of the lattice.", "lab_check": "For modes of H, r²SCAN passed a check against 43 measured lines, mostly stretches, in Si, Ge, III–V and II–VI compounds and oxides. Taking the anharmonic fundamental where one is given, it was 3.3% off on average and 12% at worst, and its changes between defects in one host were 15% off, with the right sign in all 61 that were over 3%. Ten of those stretches have only a harmonic value, which was 5% too high on average. With the same anharmonic shifts, HSE06 was about 4% off (mostly too high), PBEsol 6% (mostly too low) and RPBE 3%. Over both H and heavier atoms, 45 isotope shifts were 4.6% off. Most of the measured lines were read in abstracts, reviews and tables, and no mode in a gap of the host's bands was among them.", "known_error": "Most defects' modes in such crystals differ by under 3% between this cell and a smaller one. But among those for which the smaller was given up, as here, they differed by up to 15%, and no cell larger than this one was tried. Harder PAW files at 950 eV changed 115 defects' modes by 0.5% on average and 7% at most. Moving every atom changed three defects' by at most 0.2%. A mode near a band's edge can count as local in one cell and not in another, and one can be missed if it's weakly localised, above all in a gap, or if it lies mostly on a displaced neighbour. Under 1,000 cm⁻¹ HSE06's values, which come from its forces, are now and then rough. ", "definitions": "A local mode here lies outside the perfect crystal's phonon bands (over 1% above their top, or in a gap and 2.5% clear of them), and has at least 30% of its kinetic energy on the light atoms and their neighbours. The defect's other atoms may have modes of their own, which are given apart, and only where they were calculated and lie over 2% above the bands. The point group is that of the atoms within about 3 Å of the defect, to 0.05 Å. Modes that it makes degenerate are given as one, at their mean, since the cell's shape and its k-points can split them, and can lower the point group too. Wavenumbers are harmonic unless they're called anharmonic, and are for each element's commonest isotope. Whether a mode shows in infrared absorption or Raman scattering isn't calculated. A light atom's force constants and own wavenumbers are with every other atom held, along its three principal axes, and aren't lines of a spectrum. Its quartiles are those of the wavenumbers among which its kinetic energy along that axis is shared once all atoms move. Inside the host's bands these are rough, since they rest mostly on the perfect crystal's force constants, and are no sharp lines. A small v is a vacancy.", "notes": ["A smaller cell, of 96 sites, was tried first and given up. A light atom's bond came out 0.7% off the search's."], "structure_in_r²SCAN": {"shape": "One H lies between the sites, with 2 Hf at 1.86 to 2.03 Å, 1 Si at 1.99 Å and 1 O at 2.11 Å. A 3-fold site of O is empty, 1.07 Å from the H. Of the host's other atoms, these have drawn together: Hf–Si from 3.61 to 2.70 Å.", "point_group": "C1", "atoms_Å": {"H#1": "0.000 0.000 0.000", "Hf#2": "1.577 0.964 -0.215", "Si#3": "-0.800 1.049 -1.485", "Hf#4": "-1.102 0.933 1.422", "O#5": "-1.321 -1.209 1.123"}, "largest_force_left_eV/Å": 0.002}, "electrons_in_r²SCAN": {"net_spin_μB": 1, "moments_in_the_atoms'_spheres_μB": {"Hf#2": 0.37, "Hf#4": 0.23}, "least_gap_within_one_spin_at_the_k_point_eV": 1.75, "energies_of_other_net_spins_above_it_unrelaxed_with_96_sites_and_one_k_point_eV": {"3 μB": 3.25}}, "top_of_the_host's_phonon_bands_in_r²SCAN": "1117 cm⁻¹, from the force constants of a perfect cell of 180 sites. Those lack the long-range field of the longest longitudinal optical waves, which may lie higher, or in a gap. Without that field a gap among the optical bands can also close, and a mode in it then isn't listed.", "local_modes": [{"r²SCAN_wavenumber_cm⁻¹": 1723, "degeneracy": 1, "lies": "54% above the host's phonon bands", "shares_of_its_kinetic_energy": {"H#1": 0.99}, "moves_for_a_longest_of_1": {"H#1": "-0.80 -0.55 0.26"}, "changes_of_bonds_with_those_moves": {"H#1–Hf#2": 0.99, "H#1–Si#3": 0.16, "H#1–Hf#4": -0.36, "H#1–O#5": -0.96}, "direction_of_H#1's_move": "75° from the c axis", "isotopes_in_r²SCAN": [{"change": "D in place of H at H#1", "wavenumber_cm⁻¹": 1227, "shift_cm⁻¹": -496.3, "ratio_of_H's_to_D's": 1.404}], "by_method_with_96_sites_and_one_k_point_cm⁻¹": {"r²SCAN": 1737, "HSE06": 1769, "PBEsol": 1662, "RPBE": 1682}, "methods'_range_as_%_of_their_mean": 6.2}], "light_atoms_in_r²SCAN": [{"atom": "H#1", "neighbours_Å": {"Hf#2": 1.861, "Si#3": 1.987, "Hf#4": 2.027, "O#5": 2.114}, "principal_axes": [{"axis": "-0.80 -0.55 0.26", "force_constant_eV/Å²": 10.9, "own_wavenumber_cm⁻¹": 1715, "quartiles_cm⁻¹": [1720, 1720, 1720]}, {"axis": "-0.58 0.81 -0.09", "force_constant_eV/Å²": 4.13, "own_wavenumber_cm⁻¹": 1056, "quartiles_cm⁻¹": [1070, 1070, 1080]}, {"axis": "0.16 0.22 0.96", "force_constant_eV/Å²": 3.08, "own_wavenumber_cm⁻¹": 911, "quartiles_cm⁻¹": [850, 910, 960]}], "harmonic_zero_point_energy_saved_by_D_meV": 66}], "bonds_by_method_with_96_sites_and_one_k_point_Å": {"H#1–Hf#2": {"r²SCAN": 1.854, "HSE06": 1.845, "PBEsol": 1.879, "RPBE": 1.876}}, "host_crystal": {"primitive_cell_Å": ["3.2906 3.2906 2.9854", "-3.2906 -3.2906 2.9854", "3.2906 -3.2906 -2.9854"], "supercell_matrices": {"180 sites": [[3, 1, 1], [-1, 0, 2], [-2, -3, -2]], "96 sites": [[-2, 0, 0], [0, 0, -2], [-2, -2, -2]]}}, "run_times": ["r²SCAN relaxation, force constants and local modes, in VASP, in the small cell (96 atoms): 7,205 s on 16 vCPUs (AMD EPYC).", "r²SCAN relaxation, force constants and local modes, in VASP, in the main cell (180 atoms): 25,738 s on 32 vCPUs (AMD EPYC).", "r²SCAN relaxation and displacements, in VASP, in the small cell (96 atoms): 1,414 s on 16 vCPUs (AMD EPYC).", "HSE06 relaxation and displacements, in VASP, in the small cell (96 atoms): 5,515 s on 32 vCPUs (AMD EPYC).", "PBEsol relaxation and displacements, in VASP, in the small cell (96 atoms): 1,157 s on 16 vCPUs (AMD EPYC).", "RPBE relaxation and displacements, in VASP, in the small cell (96 atoms): 1,086 s on 16 vCPUs (Intel Xeon).", "r²SCAN single point at another spin, in VASP, in the small cell (96 atoms): 306 s on 16 vCPUs (AMD EPYC)."]}